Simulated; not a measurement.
{"formula": "Y3Pt4Si6", "space_group": "P2_1/m", "property": "electric field gradients and quadrupole couplings", "method": {"name": "r²SCAN", "program": "dft", "known_error": "In our tests on 74 crystals, 83 quadrupole couplings of various elements lay typically 10% from the measured ones, and within 25% four times in five, though small ones can be far off."}, "notes": ["Spin–orbit coupling is left out, which can move the gradients at and beside Pt. In our tests it moved some heavy elements' by next to nothing, and Bi's in Bi₂Se₃ by over half."], "caution": "Some of these results are doubtful; see the notes after them.", "values": {"sites": null}, "structure": {"cell": {"a": 8.508, "b": 4.235, "c": 12.916, "beta": 99.54}, "sites": [["Y", "2e", 0.0701, 0.25, 0.3139], ["Y", "2e", 0.5864, 0.25, 0.3125], ["Y", "2e", 0.7657, 0.25, 0.0616], ["Pt", "2e", 0.1501, 0.25, 0.5874], ["Pt", "2e", 0.4693, 0.25, 0.876], ["Pt", "2e", 0.6461, 0.25, 0.5981], ["Pt", "2e", 0.9682, 0.25, 0.8757], ["Si", "2e", 0.1235, 0.25, 0.0698], ["Si", "2e", 0.1937, 0.25, 0.7759], ["Si", "2e", 0.3777, 0.25, 0.4979], ["Si", "2e", 0.4118, 0.25, 0.0695], ["Si", "2e", 0.696, 0.25, 0.7845], ["Si", "2e", 0.8727, 0.25, 0.5049]], "relaxed_in": "r²SCAN", "starting_structure": "a guess, made by putting other elements into another crystal's structure, and relaxing or resizing it with learned potentials"}, "ground_state": {"method": "r²SCAN", "program": "dft", "energy_above_hull_meV_per_atom": 0, "magnetic_order": "none"}, "notes_on_the_results": {"notes": ["The gradients are for atoms at rest. Vzz is the tensor's principal value of largest size, in 10²¹ V/m², and η its asymmetry. A site's number counts its element's sites in the structure's order. None is given as a value, since a gradient at Pt didn't settle.", "At Pt1, Vzz = −5.30 along c (towards a neighbouring Si) and η = 0.15. A coarser mesh of k-points changes it by 21%.", "At Pt2, Vzz = +15.2 towards a neighbouring Si and η = 0.56.", "The gradient at Pt3 didn't settle, since its Vzz of about −4.01 changes by 1.23 on a coarser mesh of k-points.", "At Pt4, Vzz = +15.2 towards a neighbouring Si and η = 0.64. A coarser mesh of k-points changes it by 5%.", "By Löwdin's projections, Pt1's d orbitals hold 8.92 electrons, and dxy + dx²−y² − (dxz + dyz)/2 − dz² is −0.05, with z along the axis of Vzz; Pt2's d orbitals hold 8.91 electrons, and dxy + dx²−y² − (dxz + dyz)/2 − dz² is −0.04, with z along the axis of Vzz; Pt4's d orbitals hold 8.91 electrons, and dxy + dx²−y² − (dxz + dyz)/2 − dz² is −0.04, with z along the axis of Vzz. These counts move charge from anions to cations, so they compare only between sites with like neighbours, and to about 0.03 electron. A positive imbalance makes Vzz more positive, but uneven p orbitals, which aren't counted, often outweigh it.", "Vzz at other sites: Y1 +1.50 (with η = 0.90, so of unsure sign), Y2 +1.88 (with η = 0.87, so of unsure sign), Y3 −2.58, Si1 +3.96, Si2 −0.83, Si3 −2.34, Si4 +3.89, Si5 +4.53, Si6 −2.41.", "At another element's site that isn't called unsure, a coarser mesh of k-points may change the gradient by up to a quarter, or by 0.04 × 10²¹ V/m² where it is small."]}, "run_times": {"this_property": ["r²SCAN single point with electric field gradients, 2 runs (26 atoms, 800 eV cutoff): 34 s (120 k-points) and 81 s (216 k-points) on 16 vCPUs (AMD EPYC).", "r²SCAN single point (26 atoms, 192 k-points): 27 s on 16 vCPUs (AMD EPYC).", "Together these used 38 vCPU-minutes."]}}